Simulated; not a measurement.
{"reaction": "Rh(Me-amd)(CO)2 + CH4 → RhH(Me-amd)(CH3)(CO)2", "what": "Oxidative addition in the gas: the metal inserts into the C–H bond of CH4.", "abbreviations": {"Me-amd": "N,N'-dimethylacetamidinate, C4H9N2"}, "about": "One reaction of two uncharged molecules in the gas. The first is a precursor for atomic layer or chemical vapour deposition, a fragment of one or the product of its earlier exchanges, and the other a co-reactant, etchant, by-product or radical that it may meet. Such reactions run where doses overlap, and are only analogues of those on a surface. The reaction was listed by rule, so the same pair may react faster in another way, and its molecules may never have been made. Each is taken as a monomer, though some, such as BH3 and many of Al's, dimerise. Formulas show which atoms are joined, and no multiple bonds.", "method": {"program": "PySCF 2.15.1, in Gaussian basis sets with density fitting. Elements beyond Kr have scalar-relativistic core potentials, and lighter ones no relativity.", "search": "The learned potential OrbMol-v2 searched each molecule's shapes, conformers and spins. It sought the path from random guesses with the bonds half made, and by drawing the free molecules together, and followed each saddle down on both sides. Isomers of one complex are taken to interconvert freely.", "structures": "The lowest few forms of each molecule and the lowest path's saddles were relaxed in ωB97X-D3(BJ), in def2-TZVP with def2-SVP on C and H. So were that path's intermediates, and the reactants' complex and the deepest one where the potential binds them by over 34 kJ/mol, in one whole spin. That functional also gave the harmonic vibrations (by finite differences), the dipoles, the Mayer bond orders and the Hirshfeld charges, whose free atoms are spherical, spin-restricted Hartree–Fock ones.", "energies": "Single points on those structures in def2-TZVPD, with no counterpoise correction. ωB97M-V is the main method, and each molecule has the spin that is lowest in it. Open shells are unrestricted, and so is a singlet saddle, pair's complex or molecule with a partly filled d shell, where ωB97X-D3(BJ) finds that lower. Those states were tested for stability only in that functional, from which the others start. The d⁰ molecules of Cr, Ru and Os were tested too, unless a doubt says otherwise, but are taken as open shells only where all four functionals prefer that by 8 kJ/mol or more, since exact exchange favours it. Other singlet molecules are restricted and untested. r²SCAN has no exact exchange, and usually puts barriers too low. Spin–orbit coupling is left out, but for the levels of free O, OH and halogen atoms, which are from separate first-order PBE0 runs in our DFT code.", "thermal_terms": "Ideal gases at 1 bar, of rigid rotors with unscaled harmonic vibrations, each in one conformer. The entropy of modes under about 100 cm⁻¹ is damped by Grimme's formula. All the methods share these terms.", "rates": "Transition-state theory from the free reactants over each saddle, with Eckart's tunnelling. That is in series with their meeting, as hard spheres 5 Å across, and with the products' parting, by detailed balance with such a meeting (or for a single product, with its falling apart at kT/h). They're forward rates, in the limit of high pressure, with any complex in a steady state. An error of 10 kJ/mol changes one eightfold at 300 °C. The shared entropies' error can be tenfold too, and isn't in the spread."}, "known_errors": ["Against measurements on small molecules, ωB97M-V missed three of our five marks. Its reaction enthalpies are off by 7 kJ/mol on average (8%) in 27 cases with no transition metal, which passed, and by 20 (24%) in 14 with one, which missed. Its 16 rates of abstraction are off threefold on average, which passed. Its 12 other rates are off twentyfold, and their changes between like cases by 106%, which missed. The worst are its only two of transition metals: Ti(NMe2)4 with NH3 is ten million times too slow, for no known reason, and Fe(CO)4 with H2, which changes spin, 20,000 times too fast. Its 20 activation energies are off by 7 kJ/mol (42%), which missed. In that order CCSD(T), which lacks that Ti case, is off by 6%, 16%, elevenfold, eightfold and 21%. Four more cases have no calculated rate. Nearly all the rates are of silanes and germanes, and none is of Mo, W, Ru, Rh or Ir, nor of an exchange between centres, a silylation, an addition to an oxo or a transfer of O.", "In 47 random cases with a rate, most of them small, a separate search from other random starts gave one over ten times higher in 1 (2%), by 300,000 times, and over ten times lower in 2.", "DFT refines only the potential's lowest saddle for a stage, unless that fails. "], "molecules": {"Rh(Me-amd)(CO)2": {"spin": "singlet", "charges_e": ["Rh +0.22"], "dipole_D": 3.68, "symmetry_number": 1}, "CH4": {"spin": "singlet", "reacting_bonds": ["C–H 1.10 Å, order 1.00"], "dipole_D": 0.0, "symmetry_number": 12}, "RhH(Me-amd)(CH3)(CO)2": {"spin": "singlet", "reacting_bonds": ["Rh–C 2.08 Å, order 0.92", "Rh–H 1.55 Å, order 0.87"], "charges_e": ["Rh +0.36"], "dipole_D": 2.49, "symmetry_number": 1}}, "the_parted_bond_in_the_product": "C–H 2.49 Å, order 0.04", "reaction_enthalpy_at_298_K_kJ_mol": {"ωB97M-V": 99.9, "PW6B95-D3(BJ)": 114.5, "PBE0-D3(BJ)": 104.7, "r²SCAN-D4": 93.5, "range": "21.0 kJ/mol, 20% of their mean size", "signs": "agree"}, "of_which_zero_point_kJ_mol": 1.6, "reaction_entropy_at_298_K_J_mol_K": -133.4, "ωB97M-V_reaction_free_energy_at_1_bar_kJ_mol": {"100 °C": 150.1, "200 °C": 164.0, "300 °C": 177.6, "400 °C": 191.1}, "paths": [{"whole_spin": "singlet", "tries": 144, "path": "The lowest found. A lower one may exist.", "stages": [{"saddle_between": "the reactants' complex and the product, by descents on the potential, whose saddle is like this one", "imaginary_mode_cm-1": "995i", "enthalpy_over_the_free_reactants_at_298_K_kJ_mol": {"ωB97M-V": 160.2, "PW6B95-D3(BJ)": 171.2, "PBE0-D3(BJ)": 158.7, "r²SCAN-D4": 148.3, "range": "22.9 kJ/mol, 14% of their mean size", "signs": "agree"}, "of_which_zero_point_kJ_mol": -4.2, "entropy_at_298_K_J_mol_K": -129.9, "parting": ["C–H 1.54 Å, order 0.37"], "forming": ["Rh–C 2.17 Å, order 0.66", "Rh–H 1.57 Å, order 0.66"], "charge_on_the_first_reactants_atoms_e": 0.07, "structure_Å": "Rh 0.00 0.00 0.00; C 2.25 0.25 2.26; H 2.32 0.37 3.36; H 2.55 1.20 1.81; H 3.01 -0.51 1.96; N 0.92 -0.09 1.83; C 0.15 -1.02 2.41; C 0.52 -1.65 3.74; H 1.42 -2.28 3.62; H 0.76 -0.87 4.48; H -0.29 -2.27 4.13; N -0.90 -1.32 1.69; C -1.86 -2.33 2.07; H -1.41 -3.35 2.10; H -2.32 -2.14 3.06; H -2.67 -2.35 1.34; C 1.28 -1.30 -0.67; O 2.11 -2.00 -1.03; C -0.99 0.08 -1.60; O -1.60 0.16 -2.56; C -0.86 1.86 0.71; H -1.59 1.34 1.35; H -1.39 2.50 0.00; H -0.22 2.47 1.36; H 0.33 1.52 -0.20"}]}], "rates": {"°C": [100, 200, 300, 400], "log10_rate_constant_cm3_per_molecule_and_s": {"ωB97M-V": [-35.4, -30.6, -27.4, -25.1], "PW6B95-D3(BJ)": [-36.9, -31.8, -28.4, -26.0], "PBE0-D3(BJ)": [-35.2, -30.4, -27.3, -25.0], "r²SCAN-D4": [-33.7, -29.3, -26.3, -24.2], "range": [3.2, 2.5, 2.1, 1.8]}, "ωB97M-V_log10_chance_per_collision": [-26.1, -21.4, -18.3, -16.0], "ωB97M-V_limited_at_300_°C_by": "a saddle", "ωB97M-V_tunnelling_factor_at_the_highest_saddle": [2.0, 1.5, 1.3, 1.2]}, "doubts": ["A single product has to lose its energy in collisions, so at a reactor's low pressure the rate can be far lower, or the product may fall apart in another way."], "run_times": ["search over shapes, conformers and spins, with the learned potential OrbMol-v2, 2 runs (5 to 20 atoms): 9 to 113 s each on 4 vCPUs (AMD EPYC, Intel Xeon).", "ωB97X-D3(BJ) relaxations and vibrations, and single points in four functionals, in PySCF, 2 runs (20 to 25 atoms): 1,319 to 3,893 s each on 16 vCPUs (AMD EPYC).", "ωB97X-D3(BJ) relaxations and vibrations, and single points in four functionals, in PySCF (5 atoms): 15 s on 4 vCPUs (AMD EPYC).", "search over shapes, conformers and spins, with the learned potential OrbMol-v2 (25 atoms): 133 s on 16 vCPUs (AMD EPYC).", "search for a reaction's path, with the learned potential OrbMol-v2, 2 runs (25 atoms): 1,168 to 1,191 s each on 16 vCPUs (AMD EPYC).", "ωB97X-D3(BJ) saddle search and vibrations, and single points in four functionals, in PySCF (25 atoms): 1,603 s on 16 vCPUs (AMD EPYC)."]}